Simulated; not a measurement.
{"formula": "Sr3SbP", "space_group": "Pnma", "property": "band gap", "method": {"name": "HSE06, without phonons or spin–orbit coupling, but for the values that name the coupling", "program": "dft", "known_error": "In our tests on 150 semiconductors to which it gave 1 to 4 eV, HSE06 missed the measured gap by 0.3 eV on average, and was up to about 1 eV too narrow in ionic ones."}, "notes": ["The change that spin–orbit coupling makes to the gap is from HSE06 made self-consistent with it.", "In our tests on 16 gaps under 4 eV, HSE06 with the coupling was 0.2 eV narrower than measured on average, and it can be 1 eV narrower in an ionic crystal."], "caution": "The crystal's structure or ground state is in some doubt; see the notes after the results.", "values": {"band_gap_eV": 1.64, "gap_type": "direct", "valence_top_at": "Γ", "conduction_bottom_at": "Γ", "least_direct_gap_eV": 1.64, "band_gap_with_spin_orbit_eV": 1.56, "least_direct_gap_with_spin_orbit_eV": 1.56}, "structure": {"cell": {"a": 8.293, "b": 11.159, "c": 7.808}, "sites": [["Sr", "4c", 0.0502, 0.25, 0.117], ["Sr", "8d", 0.1942, 0.0588, 0.6906], ["Sb", "4c", 0.428, 0.25, 0.9783], ["P", "4a", 0, 0, 0]], "relaxed_in": "r²SCAN+rVV10", "starting_structure": "a guess, made by putting other elements into another crystal's structure, and relaxing or resizing it with learned potentials"}, "ground_state": {"method": "r²SCAN+rVV10", "program": "dft", "energy_above_hull_meV_per_atom": 0, "band_gap_eV": 1.43, "band_gap_with_spin_orbit_eV": 1.38, "magnetic_order": "none"}, "notes_on_the_results": {"notes": ["The remaining notes are on the crystal's structure and ground state.", "Learned potentials relaxed some other structures of this formula and put them higher, and DFT didn't calculate them, so one may still be lower."]}, "run_times": {"this_property": ["HSE06 single point with band energies (20 atoms, 3×3×3 k-mesh, bands at 8 k-points): 42 s on 32 vCPUs (AMD EPYC).", "HSE06 single point (20 atoms, 8 k-points): 16 s on 32 vCPUs (AMD EPYC).", "HSE06+SOC single point (20 atoms, 8 k-points): 65 s on 32 vCPUs (AMD EPYC).", "Together these used 66 vCPU-minutes."]}}